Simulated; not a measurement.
{"material": "R-3m KNdTe₂(0001) on P-6m2 InSe(0001)", "family": "junctions of semiconductors and insulators", "design": {"substrate": "InSe P-6m2", "film": "KNdTe2", "fit": 1}, "method": "One abrupt interface between two stoichiometric slabs in vacuum, at 0 K, with the film strained to the substrate. Indices are on the axes of each space group's standard setting. Each crystal was relaxed beforehand in r²SCAN+rVV10 in VASP. The learned potential PET-MAD ranked its faces and endings, and with D3 chose the arrangement, and but for magnetic metals and some other magnets set the film's thinning and inner displacements and each slab's far face, which DFT holds as they are. r²SCAN+rVV10 in our DFT code (PAW, 480 eV, dipole correction) relaxed up to 6 Å on each side of the interface, and the same atoms of each slab alone, for up to three pairs of endings. The values are those of the pair with the highest work of separation less the cost of its two cuts, which is the potential's less what the bare slabs gain in DFT. Band edges are those of the unstrained bulk crystals in HSE06, plus any spin–orbit shift from r²SCAN in VASP, lined up by the atoms' potentials in each slab's middle, and followed to the interface along any field there.", "check_against_measurements": {"summary": "The valence offsets were compared with published measurements on 103 pairs, whatever face was measured, and the conduction offsets on 40, many of them derived from measured gaps. They were 0.91 and 0.93 eV off (root mean square). Half of the valence offsets were within 0.38 eV, but 19 missed by over 1 eV, and the worst by 3.9 eV. Sorted afterwards, those with a face that is said to be made neutral by a partly filled plane, or with a warning of a field, did no better than predicting no change, and those with a gap of over 6 eV were about 1.2 eV off. The work and the dipole are unchecked. About a fifth of the library was added after this comparison: most of its magnets, ordered alloys and semimetals, every crystal of over 24 atoms, and those with Pr, Nd or a noble gas.", "properties": {"valence offset": {"bar": "missed, with a mean error in a change of 0.92 eV, against a bar of 0.35 and 1.76 for predicting no change", "least_change_taken_as_resolved": "0.95 eV"}, "conduction offset": {"bar": "missed, with a mean error in a change of 0.70 eV, against a bar of 0.35 and 1.42 for predicting no change", "least_change_taken_as_resolved": "0.95 eV"}}}, "warnings": ["The 4f electrons of Nd are held in the core, as for a trivalent atom, by pslibrary's PAW files with an added f projector that was set by agreement with VASP.", "In real KNdTe₂, 4f levels can lie inside this gap, which may then be narrower, and neither code has them.", "Nothing tests how far the two crystals would react in time, or whether this interface could be grown. Other faces, endings or oxygen contents can give very different values."], "caution": "Some of these results are doubtful; see the notes after them.", "substrate": {"formula": "InSe", "space_group": "P-6m2", "lattice_lengths_A": [4.026, 4.026, 16.891], "face": "(0001)", "cells_in_the_ending": 1, "outer_planes_before_relaxing": "Se, In at 1.3 Å", "on_the_relaxed_bare_face": "each element's outermost atom lies at a depth of 0.0 Å for Se and 1.3 Å for In", "hse06_gap_eV": 1.1, "r2scan_rvv10_gap_without_spin_orbit_coupling_eV": 0.79, "spin_orbit_coupling_included": true, "bare_ionisation_energy_eV": 5.66, "bare_electron_affinity_eV": 4.56}, "film": {"formula": "KNdTe2", "space_group": "R-3m", "lattice_lengths_A": [4.596, 4.596, 24.346], "face": "(0001)", "cells_in_the_ending": 2, "outer_planes_before_relaxing": "K, Te₂ at 2.3 Å", "on_the_relaxed_bare_face": "each element's outermost atom lies at a depth of 0.0 Å for K, 1.9 Å for Te and 3.6 Å for Nd", "note": "The lattice lengths are the unstrained crystal's, and the bare levels the strained film's.", "hse06_gap_eV": 1.59, "r2scan_rvv10_gap_without_spin_orbit_coupling_eV": 1.52, "spin_orbit_coupling_included": true, "bare_ionisation_energy_eV": 2.34, "bare_electron_affinity_eV": 0.75}, "fit": "6 cells of KNdTe₂(0001) on 8 of InSe(0001), with [1-100] along [11-20], in 112.3 Å² and 200 atoms; the film is strained by +1.2% and +1.2% in the plane and −1.1% along its normal", "values": {"valence_offset_eV": 1.52, "conduction_offset_eV": 2.01, "work_of_separation_J_per_m2": 0.2, "shortest_distance_across_A": 3.18, "interface_dipole_eV": -1.8, "alignment": "a broken gap (type III), with the lower conduction edge in InSe and the higher valence edge in KNdTe₂"}, "standard_errors": {"valence_offset_eV": 0.2, "conduction_offset_eV": 0.2, "interface_dipole_eV": 0.2}, "definitions": {"valence_offset_eV": "The film's valence edge less the substrate's.", "conduction_offset_eV": "The film's conduction edge less the substrate's.", "work_of_separation_J_per_m2": "The energy to part the interface into two relaxed slabs, with the film still strained.", "shortest_distance_across_A": "The shortest distance between an atom of the substrate and one of the film.", "interface_dipole_eV": "How far joining raises the film's levels against the substrate's, from where a common vacuum level puts them.", "standard_errors": "Rough allowances for tied endings, a field in a slab, charge in r²SCAN's bands or a semimetal's gap on the k-mesh. They aren't statistical, and leave out the method's own error."}, "search": ["the learned potential PET-MAD, with D3's dispersion, relaxed 32 placings, and has a work of separation of 0.37 J/m² for this one", "InSe ends, before relaxing and in one cell of its face, in Se, In at 1.3 Å", "KNdTe₂(0001) is made neutral by a partly filled outer plane, and ends, before relaxing and in 2 cells of its face, in K, Te₂ at 2.3 Å", "the potential has no spin, and was given La in place of Nd"], "other_endings": [], "bonding": "shortest distance across 3.18 Å (K–Se, the film's atom first); contacts within 1.17 times their covalent radii and 0.7 Å of both atoms' shortest: K–Se 6.2 per nm² at 3.18–3.77 Å", "structure": {"cell_A": [[8.052, 0.0, 0.0], [0.0, 13.946, 0.0], [0.0, 0.0, 71.68]], "symbols": "Se In In Se Se In In Se Se In In Se Se In In Se Se In In Se Se In In Se Se In In Se Se In In Se Se In In Se Se In In Se Se In In Se Se In In Se Se In In Se Se In In Se Se In In Se Se In In Se Se In In Se Se In In Se Se In In Se Se In In Se Se In In Se Se In In Se Se In In Se Se In In Se Se In In Se Se In In Se Se In In Se Se In In Se Se In In Se Se In In Se Se In In Se Se In In Se K Te Te Nd Nd Te Te K K Te Te Nd Nd Te Te K K Te Te Nd Nd Te Te K K Te Te Nd Nd Te Te K K Te Te Nd Nd Te Te K K Te Te Nd Nd Te Te K K Te Te Nd Nd Te Te K K Te Te Nd Nd Te Te K K Te Te Nd Nd Te Te K", "substrate_atoms": 128, "positions_from_the_learned_potential_A": [[0.0, 0.01, 7.26], [0.0, 2.33, 8.53], [0.0, 2.32, 11.32], [0.0, 0.0, 12.59], [2.01, 1.16, 15.71], [0.0, 0.0, 16.98], [0.0, 0.0, 19.77], [2.01, 1.16, 21.03], [0.0, 0.0, 24.16], [0.0, 2.32, 25.42], [0.0, 2.32, 28.21], [0.0, 0.0, 29.48], [2.01, 1.16, 32.6], [8.05, 0.0, 33.87], [0.0, 13.89, 36.69], [2.02, 1.14, 37.96], [4.03, 0.01, 7.26], [4.03, 2.33, 8.53], [4.03, 2.32, 11.32], [4.03, -0.0, 12.59], [6.04, 1.16, 15.71], [4.03, -0.0, 16.98], [4.03, -0.0, 19.77], [6.04, 1.16, 21.03], [4.03, -0.0, 24.16], [4.03, 2.32, 25.42], [4.03, 2.32, 28.21], [4.03, -0.0, 29.48], [6.04, 1.16, 32.6], [4.03, 0.0, 33.83], [4.03, 0.06, 36.6], [6.04, 1.15, 37.98], [2.02, 3.49, 7.26], [2.02, 5.82, 8.53], [2.01, 5.81, 11.32], [2.01, 3.49, 12.59], [4.03, 4.65, 15.71], [2.01, 3.49, 16.98], [2.01, 3.49, 19.77], [4.03, 4.65, 21.03], [2.01, 3.49, 24.16], [2.01, 5.81, 25.42], [2.01, 5.81, 28.21], [2.01, 3.49, 29.48], [4.03, 4.65, 32.6], [2.01, 3.49, 33.86], [1.97, 3.49, 36.67], [4.03, 4.63, 37.94], [0.0, 6.98, 7.26], [0.0, 9.3, 8.53], [0.0, 9.3, 11.32], [0.0, 6.97, 12.59], [2.01, 8.14, 15.71], [0.0, 6.97, 16.98], [0.0, 6.97, 19.77], [2.01, 8.14, 21.03], [0.0, 6.97, 24.16], [0.0, 9.3, 25.42], [0.0, 9.3, 28.21], [0.0, 6.97, 29.48], [2.01, 8.14, 32.6], [0.0, 6.97, 33.88], [8.05, 6.92, 36.7], [2.03, 8.12, 37.97], [6.04, 3.49, 7.26], [6.04, 5.82, 8.53], [6.04, 5.81, 11.32], [6.04, 3.49, 12.59], [8.05, 4.65, 15.71], [6.04, 3.49, 16.98], [6.04, 3.49, 19.77], [8.05, 4.65, 21.03], [6.04, 3.49, 24.16], [6.04, 5.81, 25.42], [6.04, 5.81, 28.21], [6.04, 3.49, 29.48], [8.05, 4.65, 32.6], [6.04, 3.49, 33.86], [6.09, 3.48, 36.67], [0.0, 4.63, 38.04], [4.03, 6.98, 7.26], [4.03, 9.3, 8.53], [4.03, 9.3, 11.32], [4.03, 6.97, 12.59], [6.04, 8.14, 15.71], [4.03, 6.97, 16.98], [4.03, 6.97, 19.77], [6.04, 8.14, 21.03], [4.03, 6.97, 24.16], [4.03, 9.3, 25.42], [4.03, 9.3, 28.21], [4.03, 6.97, 29.48], [6.04, 8.14, 32.6], [4.02, 6.97, 33.84], [4.03, 6.98, 36.63], [6.03, 8.12, 37.99], [2.02, 10.47, 7.26], [2.02, 12.79, 8.53], [2.01, 12.78, 11.32], [2.01, 10.46, 12.59], [4.03, 11.62, 15.71], [2.01, 10.46, 16.98], [2.01, 10.46, 19.77], [4.03, 11.62, 21.03], [2.01, 10.46, 24.16], [2.01, 12.78, 25.42], [2.01, 12.78, 28.21], [2.01, 10.46, 29.48], [4.03, 11.62, 32.6], [2.01, 10.46, 33.85], [1.95, 10.42, 36.64], [4.04, 11.62, 37.76], [6.04, 10.47, 7.26], [6.04, 12.79, 8.53], [6.04, 12.78, 11.32], [6.04, 10.46, 12.59], [0.0, 11.62, 15.71], [6.04, 10.46, 16.98], [6.04, 10.46, 19.77], [0.0, 11.62, 21.03], [6.04, 10.46, 24.16], [6.04, 12.78, 25.42], [6.04, 12.78, 28.21], [6.04, 10.46, 29.48], [0.0, 11.62, 32.6], [6.05, 10.46, 33.85], [6.12, 10.42, 36.64], [0.01, 11.59, 38.03], [4.0, 2.11, 64.42], [6.68, 2.12, 62.48], [2.61, 13.74, 62.51], [1.26, 2.11, 60.71], [5.34, 13.74, 60.69], [3.97, 2.12, 58.91], [8.0, 13.74, 58.91], [2.63, 13.74, 56.64], [6.65, 2.12, 56.64], [5.31, 13.74, 54.37], [1.29, 2.12, 54.37], [8.0, 13.74, 52.63], [3.97, 2.12, 52.63], [2.63, 13.74, 50.89], [6.65, 2.12, 50.89], [1.29, 2.12, 48.62], [5.31, 13.74, 48.62], [3.97, 2.12, 46.35], [8.0, 13.74, 46.35], [6.68, 2.12, 44.5], [2.61, 13.75, 44.55], [1.29, 2.12, 42.8], [5.32, 13.77, 42.79], [3.97, 2.15, 40.63], [4.0, 6.76, 64.42], [6.68, 6.76, 62.48], [2.61, 4.44, 62.51], [1.26, 6.76, 60.71], [5.34, 4.44, 60.69], [3.97, 6.76, 58.91], [8.0, 4.44, 58.91], [2.63, 4.44, 56.64], [6.65, 6.76, 56.64], [5.31, 4.44, 54.37], [1.29, 6.76, 54.37], [8.0, 4.44, 52.63], [3.97, 6.77, 52.63], [2.63, 4.44, 50.89], [6.65, 6.76, 50.89], [1.29, 6.76, 48.62], [5.31, 4.44, 48.62], [3.97, 6.76, 46.35], [8.0, 4.44, 46.35], [6.68, 6.76, 44.51], [2.61, 4.44, 44.54], [1.29, 6.76, 42.8], [5.31, 4.45, 42.78], [3.96, 6.79, 40.65], [4.0, 11.41, 64.42], [6.68, 11.41, 62.48], [2.61, 9.09, 62.51], [1.26, 11.41, 60.71], [5.34, 9.09, 60.69], [3.97, 11.41, 58.91], [8.0, 9.09, 58.91], [2.63, 9.09, 56.64], [6.65, 11.41, 56.64], [5.31, 9.09, 54.37], [1.29, 11.41, 54.37], [8.0, 9.09, 52.63], [3.97, 11.41, 52.63], [2.63, 9.09, 50.89], [6.65, 11.41, 50.89], [1.29, 11.41, 48.62], [5.31, 9.09, 48.62], [3.97, 11.41, 46.35], [8.0, 9.09, 46.35], [6.67, 11.42, 44.52], [2.61, 9.08, 44.55], [1.26, 11.41, 42.83], [5.32, 9.07, 42.81], [3.94, 11.4, 40.88]], "relaxed_positions_A": [[0.0, 0.01, 7.26], [0.0, 2.33, 8.53], [0.0, 2.32, 11.32], [0.0, 0.0, 12.59], [2.01, 1.16, 15.71], [0.0, 0.0, 16.98], [0.0, 0.0, 19.77], [2.01, 1.16, 21.03], [0.0, 0.0, 24.16], [0.0, 2.32, 25.42], [0.0, 2.32, 28.21], [0.0, 0.0, 29.48], [2.01, 1.16, 32.6], [8.05, -0.0, 33.88], [-0.0, 13.9, 36.68], [2.02, 1.15, 37.94], [4.03, 0.01, 7.26], [4.03, 2.33, 8.53], [4.03, 2.32, 11.32], [4.03, 0.0, 12.59], [6.04, 1.16, 15.71], [4.03, 0.0, 16.98], [4.03, 0.0, 19.77], [6.04, 1.16, 21.03], [4.03, 0.0, 24.16], [4.03, 2.32, 25.42], [4.03, 2.32, 28.21], [4.03, 0.0, 29.48], [6.04, 1.16, 32.6], [4.03, 0.01, 33.84], [4.03, 0.07, 36.6], [6.04, 1.16, 37.94], [2.02, 3.49, 7.26], [2.02, 5.82, 8.53], [2.01, 5.81, 11.32], [2.01, 3.49, 12.59], [4.03, 4.65, 15.71], [2.01, 3.49, 16.98], [2.01, 3.49, 19.77], [4.03, 4.65, 21.03], [2.01, 3.49, 24.16], [2.01, 5.81, 25.42], [2.01, 5.81, 28.21], [2.01, 3.49, 29.48], [4.03, 4.65, 32.6], [2.01, 3.49, 33.87], [1.98, 3.49, 36.66], [4.03, 4.64, 37.91], [0.0, 6.98, 7.26], [0.0, 9.3, 8.53], [0.0, 9.3, 11.32], [0.0, 6.97, 12.59], [2.01, 8.14, 15.71], [0.0, 6.97, 16.98], [0.0, 6.97, 19.77], [2.01, 8.14, 21.03], [0.0, 6.97, 24.16], [0.0, 9.3, 25.42], [0.0, 9.3, 28.21], [0.0, 6.97, 29.48], [2.01, 8.14, 32.6], [0.0, 6.97, 33.88], [8.05, 6.94, 36.69], [2.02, 8.13, 37.95], [6.04, 3.49, 7.26], [6.04, 5.82, 8.53], [6.04, 5.81, 11.32], [6.04, 3.49, 12.59], [8.05, 4.65, 15.71], [6.04, 3.49, 16.98], [6.04, 3.49, 19.77], [8.05, 4.65, 21.03], [6.04, 3.49, 24.16], [6.04, 5.81, 25.42], [6.04, 5.81, 28.21], [6.04, 3.49, 29.48], [8.05, 4.65, 32.6], [6.04, 3.49, 33.87], [6.08, 3.48, 36.66], [0.0, 4.63, 38.0], [4.03, 6.98, 7.26], [4.03, 9.3, 8.53], [4.03, 9.3, 11.32], [4.03, 6.97, 12.59], [6.04, 8.14, 15.71], [4.03, 6.97, 16.98], [4.03, 6.97, 19.77], [6.04, 8.14, 21.03], [4.03, 6.97, 24.16], [4.03, 9.3, 25.42], [4.03, 9.3, 28.21], [4.03, 6.97, 29.48], [6.04, 8.14, 32.6], [4.03, 6.97, 33.85], [4.03, 6.99, 36.63], [6.03, 8.13, 37.95], [2.02, 10.47, 7.26], [2.02, 12.79, 8.53], [2.01, 12.78, 11.32], [2.01, 10.46, 12.59], [4.03, 11.62, 15.71], [2.01, 10.46, 16.98], [2.01, 10.46, 19.77], [4.03, 11.62, 21.03], [2.01, 10.46, 24.16], [2.01, 12.78, 25.42], [2.01, 12.78, 28.21], [2.01, 10.46, 29.48], [4.03, 11.62, 32.6], [2.01, 10.46, 33.85], [1.95, 10.43, 36.63], [4.03, 11.63, 37.75], [6.04, 10.47, 7.26], [6.04, 12.79, 8.53], [6.04, 12.78, 11.32], [6.04, 10.46, 12.59], [0.0, 11.62, 15.71], [6.04, 10.46, 16.98], [6.04, 10.46, 19.77], [0.0, 11.62, 21.03], [6.04, 10.46, 24.16], [6.04, 12.78, 25.42], [6.04, 12.78, 28.21], [6.04, 10.46, 29.48], [0.0, 11.62, 32.6], [6.05, 10.46, 33.86], [6.11, 10.43, 36.64], [0.01, 11.6, 37.99], [4.0, 2.12, 64.29], [6.68, 2.12, 62.35], [2.61, 13.74, 62.38], [1.26, 2.12, 60.58], [5.34, 13.74, 60.56], [3.97, 2.12, 58.78], [8.0, 13.74, 58.78], [2.63, 13.74, 56.51], [6.65, 2.12, 56.51], [5.31, 13.74, 54.24], [1.29, 2.12, 54.24], [8.0, 13.75, 52.5], [3.97, 2.12, 52.5], [2.63, 13.74, 50.76], [6.65, 2.12, 50.76], [1.29, 2.12, 48.49], [5.31, 13.74, 48.49], [3.97, 2.12, 46.22], [8.0, 13.74, 46.22], [6.68, 2.13, 44.46], [2.6, 13.75, 44.46], [1.27, 2.12, 42.71], [5.34, 13.76, 42.74], [3.98, 2.15, 40.72], [4.0, 6.77, 64.29], [6.68, 6.77, 62.35], [2.61, 4.44, 62.38], [1.26, 6.77, 60.58], [5.34, 4.44, 60.56], [3.97, 6.77, 58.78], [8.0, 4.45, 58.78], [2.63, 4.45, 56.51], [6.65, 6.77, 56.51], [5.31, 4.45, 54.24], [1.29, 6.77, 54.24], [8.0, 4.45, 52.5], [3.97, 6.77, 52.5], [2.63, 4.45, 50.76], [6.65, 6.77, 50.76], [1.29, 6.77, 48.49], [5.31, 4.45, 48.49], [3.97, 6.77, 46.22], [8.0, 4.45, 46.22], [6.68, 6.76, 44.47], [2.61, 4.45, 44.45], [1.27, 6.77, 42.72], [5.34, 4.45, 42.72], [3.98, 6.78, 40.74], [4.0, 11.41, 64.29], [6.68, 11.42, 62.35], [2.61, 9.09, 62.38], [1.26, 11.42, 60.58], [5.34, 9.09, 60.56], [3.97, 11.42, 58.78], [8.0, 9.1, 58.78], [2.63, 9.1, 56.51], [6.65, 11.42, 56.51], [5.31, 9.1, 54.24], [1.29, 11.42, 54.24], [8.0, 9.1, 52.5], [3.97, 11.42, 52.5], [2.63, 9.1, 50.76], [6.65, 11.42, 50.76], [1.29, 11.42, 48.49], [5.31, 9.1, 48.49], [3.97, 11.42, 46.22], [8.0, 9.1, 46.22], [6.67, 11.42, 44.48], [2.6, 9.09, 44.46], [1.23, 11.42, 42.75], [5.35, 9.07, 42.75], [3.95, 11.4, 40.92]], "largest_force_eV_per_A": 0.019}, "notes_on_the_results": {"warnings": ["KNdTe₂'s bare levels, and so the dipole, are those of its partly filled plane, and may be far from a real surface's. So may the line-up, where the crystals hardly bond.", "In r²SCAN's narrower gaps the two crystals' bands overlap, so charge that passes between them may make the offsets too small."]}, "run_times": ["structure search with the learned potential PET-MAD and D3 (200 atoms): 236 s on 16 vCPUs (AMD EPYC).", "r²SCAN+rVV10 potentials and edges of a bulk crystal in our DFT code, 2 runs (4 to 8 atoms): 5 to 7 s each on 16 vCPUs (AMD EPYC).", "HSE06 band edges of a bulk crystal in our DFT code (8 atoms): 10 s on 16 vCPUs (AMD EPYC).", "HSE06 band edges of a bulk crystal in our DFT code (4 atoms): 37 s on 16 vCPUs (AMD EPYC).", "r²SCAN+rVV10 relaxation of a slab in our DFT code, 3 runs (72 to 200 atoms): 201 to 1,552 s each on 16 vCPUs (AMD EPYC, Intel Xeon).", "r²SCAN+rVV10 single point of a slab in our DFT code (200 atoms): 778 s on 60 vCPUs (Intel Xeon).", "r²SCAN+rVV10 single point of a slab in our DFT code, 2 runs (72 to 128 atoms): 183 to 271 s each on 16 vCPUs (Intel Xeon)."]}